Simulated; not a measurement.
{"title": "Be (adatom) + Al (top layer) → Be (top layer) + Al (adatom), on AlN(11-20)", "sort": "incorporation of an adatom", "process": "epitaxy on AlN from the vapour, or its doping, pretreatment or contamination", "equation": "Be (adatom) + Al (top layer) → Be (top layer) + Al (adatom)", "surface": "AlN(11-20): the unreconstructed a-plane. It is clean.", "series": [{"series": "incorporation of an adatom, as the dopant changes (its sublattice: cation sites; crystal: AlN; face: (11-20); cover: none)", "what_changes": "the dopant", "here": "Be"}, {"series": "incorporation of an adatom, as the crystal changes (dopant: Be; its sublattice: cation sites; face: (11-20); cover: none)", "what_changes": "the crystal", "here": "AlN"}, {"series": "incorporation of an adatom, as the face changes (dopant: Be; its sublattice: cation sites; crystal: AlN; cover: none)", "what_changes": "the face", "here": "(11-20)"}], "method": {"slab": "The slab has 5 atomic layers, and was built at the bulk's r²SCAN+rVV10 lattice constants. Its lowest layer is held, as is the underside's ending of H. The top's reconstruction and cover were chosen, and weren't tested against others. For this record DFT relaxed all but the 32 held atoms of the slab's 97 (Al₄₀BeN₄₀H₁₆), in a periodic cell of 10.75 by 9.95 Å at 90° (1.07 nm²) that is 22.5 Å high.", "dft": "Plane-wave PAW DFT in our DFT code, with a cutoff of 510 eV (around which the plane waves fade out), a 2×2 mesh of k-points shifted from Γ by 0.5 and 0.5 of a step, Gaussian smearing of 0.02 eV and a dipole correction. Structures were converged on r²SCAN+rVV10's own forces, to 0.03 eV/Å unless a doubt says otherwise, by our optimiser, in which a learned potential only chooses the next point. Each energy is then a single point with a search for lower electronic states, magnetic ones included. The values in HSE06-D3(BJ), rev-vdW-DF2, RPBE and ωB97M-V are such single points on r²SCAN+rVV10's structures, and not those methods' own minima or saddles. RPBE has no dispersion term, so can put a state that dispersion binds, as it does a large adsorbed molecule, far too high.", "search": "Where a state's sites or forms were searched, that was done with the potential PET-MAD (PET-MAD-S 1.6, learned from r²SCAN without spin), with D3(BJ) added. DFT relaxed the lowest few, and its lowest is given, passing over any that were seen to have split or swapped atoms. A lower form may exist."}, "known_errors": ["This sort of energy hasn't been checked against measurements.", "On our structures, mostly of non-metals, VASP's single points repeated 133 of r²SCAN+rVV10's barriers to 0.008 eV on average (1% of their mean size), and 159 reaction energies to 0.012 eV (1%). A finer k-mesh moved such values by under 0.01 eV on average (under 1%), and by 0.17 eV at most.", "Energies are electronic ones, extrapolated to no smearing, with no zero-point, thermal or entropy terms and no spin–orbit coupling. They hold for this slab and coverage, and the slab's size wasn't varied for this case."], "values": [{"quantity": "incorporation energy", "definition": "The change in energy as an adatom of Be and one Al atom of the top layer swap roles, which is negative where that is favoured. Each adatom is in the lowest place that was found near the site, other than those in which it enters the lattice, which can be lower. No path between the two was calculated.", "eV": {"r²SCAN+rVV10": -0.5, "HSE06-D3(BJ)": -0.56, "rev-vdW-DF2": -0.61, "RPBE": -0.65, "ωB97M-V": -0.56}, "agreement": "The slab's 4 methods with dispersion agree on the sign, and span 0.11 eV, or 22% of r²SCAN+rVV10's value. RPBE, without dispersion, has the same sign as r²SCAN+rVV10."}], "states": {"about": "All of these are r²SCAN+rVV10's, unless a key names another method. An atom's number is its place in the cell, and a bonded neighbour is any atom within about 1.3 times the sum of the covalent radii, which at a saddle can be a mere contact. Atoms' moments are Hirshfeld's. A slab's gap and edges are those of the whole thin slab at its k-points, surface states and underside included, so they aren't the material's own. Those points omit Γ, so they can overstate even the slab's gap, and serve only to compare states. The dipole is the whole cell's, and is positive where its positive end is on top.", "each": [{"state": "Be as an adatom", "formula": "Al₄₀BeN₄₀H₁₆", "forms_relaxed_by_dft": 4, "bonded_neighbours_Å": {"Be97": "N12 1.57, Al14 2.42, Al30 2.62, Al10 2.77", "Al10": "N7 1.78, N24 1.82, N12 1.86, Be97 2.77"}, "bader_charges_e": {"Be97": 0.31, "Al10": 2.44}, "gap_eV": {"r²SCAN+rVV10": 2.12, "HSE06-D3(BJ)": 2.67}, "band_edges_from_the_vacuum_eV": {"r²SCAN+rVV10": {"highest_filled": -4.64, "lowest_empty": -2.51}, "HSE06-D3(BJ)": {"highest_filled": -4.92, "lowest_empty": -2.24}}, "dipole_e_Å": 0.72, "positions_Å": "N7 4.48 4.37 13.49; Al10 6.14 4.99 13.32; N12 6.32 6.82 13.58; Al14 9.81 7.54 13.61; N24 7.17 4.39 11.94; Al30 7.23 7.48 11.91; Be97 7.60 7.04 14.47"}, {"state": "Be in the top layer, and the Al atom that it displaced as an adatom nearby", "formula": "Al₄₀BeN₄₀H₁₆", "forms_relaxed_by_dft": 4, "bonded_neighbours_Å": {"Al97": "N7 1.90, N12 2.06, Be10 2.32", "Be10": "N24 1.61, N12 1.64, N7 1.71, Al97 2.32"}, "bader_charges_e": {"Al97": 1.03, "Be10": 1.71}, "moments_muB": {"cell": 0.0, "Al97": -0.18, "Al13": 0.12}, "gap_eV": {"r²SCAN+rVV10": 2.05, "HSE06-D3(BJ)": 2.49}, "band_edges_from_the_vacuum_eV": {"r²SCAN+rVV10": {"highest_filled": -5.01, "lowest_empty": -2.96}, "HSE06-D3(BJ)": {"highest_filled": -5.27, "lowest_empty": -2.78}}, "dipole_e_Å": 0.68, "positions_Å": "N7 4.65 4.40 13.47; Be10 6.15 5.06 12.96; N12 6.12 6.62 13.46; N24 7.16 4.39 11.90; Al97 4.96 5.66 14.86"}]}, "run_times": ["relaxations with the learned potential PET-MAD and D3(BJ), 2 runs (97 atoms): 94 to 126 s each on 8 vCPUs (Intel Xeon).", "r²SCAN+rVV10 relaxation in our DFT code, with the learned potential PET-MAD choosing the steps, 9 runs (97 atoms): 33 to 253 s each on 16 vCPUs (AMD EPYC, AMD EPYC 9755, Intel Xeon).", "r²SCAN+rVV10 single point in our DFT code, with a search for lower electronic states, 9 runs (97 atoms): 75 to 419 s each on 16 vCPUs (AMD EPYC, Intel Xeon).", "rev-vdW-DF2 single point in our DFT code, with a search for lower electronic states, 2 runs (97 atoms): 81 to 104 s each on 16 vCPUs (AMD EPYC 9755, Intel Xeon).", "RPBE single point in our DFT code, with a search for lower electronic states, 2 runs (97 atoms): 97 to 141 s each on 16 vCPUs (Intel Xeon).", "HSE06-D3(BJ) single point in our DFT code, with a search for lower electronic states, 2 runs (97 atoms): 251 to 802 s each on 16 vCPUs (AMD EPYC, Intel Xeon).", "ωB97M-V single point in our DFT code, with a search for lower electronic states, 2 runs (97 atoms): 907 to 925 s each on 16 vCPUs (AMD EPYC)."]}